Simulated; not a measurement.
{"material": "R-3m KNdS₂(10-14) on I4/mmm Ba₃In₂O₆(001)", "family": "junctions of semiconductors and insulators", "design": {"substrate": "Ba3In2O6", "film": "KNdS2", "fit": 1}, "method": "One abrupt interface between two stoichiometric slabs in vacuum, at 0 K, with the film strained to the substrate. Indices are on the axes of each space group's standard setting. Each crystal was relaxed beforehand in r²SCAN+rVV10 in VASP. The learned potential PET-MAD ranked its faces and endings, and with D3 chose the arrangement, and but for magnetic metals and some other magnets set the film's thinning and inner displacements and each slab's far face, which DFT holds as they are. r²SCAN+rVV10 in our DFT code (PAW, 480 eV, dipole correction) relaxed up to 6 Å on each side of the interface, and the same atoms of each slab alone, for up to three pairs of endings. The values are those of the pair with the highest work of separation less the cost of its two cuts, which is the potential's less what the bare slabs gain in DFT. Band edges are those of the unstrained bulk crystals in HSE06, plus any spin–orbit shift from r²SCAN in VASP, lined up by the atoms' potentials in each slab's middle, and followed to the interface along any field there.", "check_against_measurements": {"summary": "The valence offsets were compared with published measurements on 103 pairs, whatever face was measured, and the conduction offsets on 40, many of them derived from measured gaps. They were 0.91 and 0.93 eV off (root mean square). Half of the valence offsets were within 0.38 eV, but 19 missed by over 1 eV, and the worst by 3.9 eV. Sorted afterwards, those with a face that is said to be made neutral by a partly filled plane, or with a warning of a field, did no better than predicting no change, and those with a gap of over 6 eV were about 1.2 eV off. The work and the dipole are unchecked. About a fifth of the library was added after this comparison: most of its magnets, ordered alloys and semimetals, every crystal of over 24 atoms, and those with Pr, Nd or a noble gas.", "properties": {"valence offset": {"bar": "missed, with a mean error in a change of 0.92 eV, against a bar of 0.35 and 1.76 for predicting no change", "least_change_taken_as_resolved": "0.95 eV"}, "conduction offset": {"bar": "missed, with a mean error in a change of 0.70 eV, against a bar of 0.35 and 1.42 for predicting no change", "least_change_taken_as_resolved": "0.95 eV"}}}, "known_limit": "Our DFT code often warns that a k-mesh, which is shifted off Γ, lacks the crystal's symmetry. For 107 bulk crystals with that warning, the HSE06 gaps were within 0.1 eV of VASP's. Its effect on the slabs is untested.", "warnings": ["The 4f electrons of Nd are held in the core, as for a trivalent atom, by pslibrary's PAW files with an added f projector that was set by agreement with VASP.", "In real KNdS₂, 4f levels can lie inside this gap, which may then be narrower, and neither code has them.", "Nothing tests how far the two crystals would react in time, or whether this interface could be grown. Other faces, endings or oxygen contents can give very different values."], "substrate": {"formula": "Ba3In2O6", "space_group": "I4/mmm", "lattice_lengths_A": [4.193, 4.193, 21.545], "face": "(001)", "cells_in_the_ending": 1, "outer_planes_before_relaxing": "O, Ba at 0.3 Å, In at 2.1 Å, O₂ at 2.5 Å", "on_the_relaxed_bare_face": "each element's outermost atom lies at a depth of 0.0 Å for O, 0.3 Å for Ba and 2.1 Å for In", "hse06_gap_eV": 2.12, "r2scan_rvv10_gap_without_spin_orbit_coupling_eV": 1.33, "spin_orbit_coupling_included": true, "bare_ionisation_energy_eV": 5.05, "bare_electron_affinity_eV": 2.93}, "film": {"formula": "KNdS2", "space_group": "R-3m", "lattice_lengths_A": [4.172, 4.172, 21.868], "face": "(10-14)", "cells_in_the_ending": 1, "outer_planes_before_relaxing": "KNdS, S at 0.3 Å", "on_the_relaxed_bare_face": "each element's outermost atom lies at a depth of 0.0 Å for K, 0.0 Å for S and 0.4 Å for Nd", "note": "The lattice lengths are the unstrained crystal's, and the bare levels the strained film's.", "hse06_gap_eV": 3.07, "r2scan_rvv10_gap_without_spin_orbit_coupling_eV": 2.53, "spin_orbit_coupling_included": true, "bare_ionisation_energy_eV": 5.32, "bare_electron_affinity_eV": 2.24}, "fit": "1 cell of KNdS₂(10-14) on 2 of Ba₃In₂O₆(001), with [1-210] along [010], in 35.2 Å² and 90 atoms; the film is strained by +0.5% and −4.0% in the plane and +1.1% along its normal", "values": {"valence_offset_eV": 1.36, "conduction_offset_eV": 2.32, "work_of_separation_J_per_m2": 1.28, "shortest_distance_across_A": 2.36, "interface_dipole_eV": 1.63, "alignment": "staggered (type II), with the lower conduction edge in Ba₃In₂O₆ and the higher valence edge in KNdS₂"}, "standard_errors": {}, "definitions": {"valence_offset_eV": "The film's valence edge less the substrate's.", "conduction_offset_eV": "The film's conduction edge less the substrate's.", "work_of_separation_J_per_m2": "The energy to part the interface into two relaxed slabs, with the film still strained.", "shortest_distance_across_A": "The shortest distance between an atom of the substrate and one of the film.", "interface_dipole_eV": "How far joining raises the film's levels against the substrate's, from where a common vacuum level puts them."}, "search": ["the learned potential PET-MAD, with D3's dispersion, relaxed 32 placings, and has a work of separation of 1.35 J/m² for this one", "Ba₃In₂O₆ ends, before relaxing and in one cell of its face, in O, Ba at 0.3 Å, In at 2.1 Å, O₂ at 2.5 Å", "KNdS₂ ends, before relaxing and in one cell of its face, in KNdS, S at 0.3 Å", "the potential has no spin, and was given La in place of Nd"], "other_endings": [], "bonding": "shortest distance across 2.36 Å (Nd–O, the film's atom first); contacts within 1.17 times their covalent radii and 0.7 Å of both atoms' shortest: Nd–O 2.8 per nm² at 2.36 Å, K–O 2.8 per nm² at 2.76 Å, S–Ba 5.7 per nm² at 3.00–3.08 Å", "structure": {"cell_A": [[4.193, 0.0, 0.0], [0.0, 8.385, 0.0], [0.0, 0.0, 61.44]], "symbols": "O Ba In O O Ba O O In Ba O O Ba In O O Ba O O In Ba O O Ba In O O Ba O O In Ba O O Ba In O O Ba O O In Ba O O Ba In O O Ba O O In Ba O O Ba In O O Ba O O In Ba O S K Nd S S K Nd S S K Nd S S K Nd S S K Nd S S K Nd S", "substrate_atoms": 66, "positions_from_the_learned_potential_A": [[2.09, 2.1, 6.58], [0.0, 8.38, 6.9], [2.1, 2.1, 8.64], [2.1, 0.0, 9.04], [4.19, 2.1, 9.04], [4.19, 8.38, 10.85], [2.1, 0.0, 12.66], [0.0, 2.1, 12.66], [2.1, 2.1, 13.06], [0.0, 0.0, 14.8], [2.1, 2.1, 15.14], [0.0, 0.0, 17.35], [2.1, 2.1, 17.69], [4.19, 4.19, 19.43], [0.0, 2.1, 19.83], [2.1, 0.0, 19.83], [2.1, 2.1, 21.63], [0.0, 2.1, 23.44], [2.1, 0.0, 23.44], [0.0, 0.0, 23.83], [2.1, 2.1, 25.58], [4.19, 4.19, 25.91], [2.1, 2.1, 28.12], [0.0, 0.0, 28.46], [2.1, 2.1, 30.2], [2.1, 0.0, 30.6], [0.0, 2.1, 30.6], [4.19, 8.36, 32.37], [2.1, 8.36, 34.22], [4.19, 2.09, 34.13], [2.1, 2.09, 34.51], [4.19, 4.07, 36.25], [2.1, 2.07, 36.57], [2.09, 6.29, 6.58], [0.0, 4.19, 6.9], [2.1, 6.29, 8.64], [2.1, 4.19, 9.04], [4.19, 6.29, 9.04], [4.19, 4.19, 10.85], [2.1, 4.19, 12.66], [0.0, 6.29, 12.66], [2.1, 6.29, 13.06], [0.0, 4.19, 14.8], [2.1, 6.29, 15.14], [0.0, 4.19, 17.35], [2.1, 6.29, 17.69], [4.19, 8.39, 19.43], [0.0, 6.29, 19.83], [2.1, 4.19, 19.83], [2.1, 6.29, 21.63], [0.0, 6.29, 23.44], [2.1, 4.19, 23.44], [0.0, 4.19, 23.83], [2.1, 6.29, 25.58], [4.19, 8.39, 25.91], [2.1, 6.29, 28.12], [0.0, 4.19, 28.46], [2.1, 6.29, 30.2], [2.1, 4.19, 30.6], [0.0, 6.29, 30.6], [0.0, 4.22, 32.37], [2.1, 4.22, 34.25], [4.19, 6.28, 34.38], [2.1, 6.3, 34.7], [4.19, 0.11, 36.3], [2.1, 6.35, 36.83], [2.1, 1.34, 54.86], [0.01, 3.63, 54.81], [0.0, 7.92, 54.58], [2.1, 5.94, 54.52], [0.0, 7.77, 51.77], [2.1, 1.64, 51.63], [2.1, 5.8, 51.64], [0.0, 3.88, 51.45], [2.1, 5.78, 48.72], [0.0, 8.0, 48.52], [0.0, 3.81, 48.52], [2.1, 1.84, 48.33], [0.0, 3.87, 45.67], [2.1, 6.09, 45.47], [2.1, 1.9, 45.48], [0.01, 8.32, 45.28], [2.1, 1.85, 42.61], [0.01, 4.13, 42.4], [0.0, 8.28, 42.34], [2.1, 6.39, 42.21], [4.19, 8.24, 39.45], [2.09, 2.12, 39.29], [2.09, 6.24, 39.16], [0.0, 4.37, 39.3]], "relaxed_positions_A": [[2.09, 2.1, 6.58], [0.0, 8.38, 6.9], [2.1, 2.1, 8.64], [2.1, 0.0, 9.04], [4.19, 2.1, 9.04], [4.19, 8.38, 10.85], [2.1, 0.0, 12.66], [0.0, 2.1, 12.66], [2.1, 2.1, 13.06], [0.0, 0.0, 14.8], [2.1, 2.1, 15.14], [0.0, 0.0, 17.35], [2.1, 2.1, 17.69], [4.19, 4.19, 19.43], [0.0, 2.1, 19.83], [2.1, 0.0, 19.83], [2.1, 2.1, 21.63], [0.0, 2.1, 23.44], [2.1, 0.0, 23.44], [0.0, 0.0, 23.83], [2.1, 2.1, 25.58], [4.19, 4.19, 25.91], [2.1, 2.1, 28.12], [0.0, 0.0, 28.46], [2.1, 2.1, 30.2], [2.1, 0.0, 30.6], [0.0, 2.1, 30.6], [4.19, 8.36, 32.4], [2.1, 8.37, 34.19], [4.19, 2.1, 34.1], [2.1, 2.09, 34.52], [4.19, 4.09, 36.28], [2.1, 2.08, 36.57], [2.09, 6.29, 6.58], [0.0, 4.19, 6.9], [2.1, 6.29, 8.64], [2.1, 4.19, 9.04], [4.19, 6.29, 9.04], [4.19, 4.19, 10.85], [2.1, 4.19, 12.66], [0.0, 6.29, 12.66], [2.1, 6.29, 13.06], [0.0, 4.19, 14.8], [2.1, 6.29, 15.14], [0.0, 4.19, 17.35], [2.1, 6.29, 17.69], [4.19, 8.39, 19.43], [0.0, 6.29, 19.83], [2.1, 4.19, 19.83], [2.1, 6.29, 21.63], [0.0, 6.29, 23.44], [2.1, 4.19, 23.44], [0.0, 4.19, 23.83], [2.1, 6.29, 25.58], [4.19, 8.39, 25.91], [2.1, 6.29, 28.12], [0.0, 4.19, 28.46], [2.1, 6.29, 30.2], [2.1, 4.19, 30.6], [0.0, 6.29, 30.6], [0.0, 4.22, 32.4], [2.1, 4.23, 34.23], [4.19, 6.29, 34.35], [2.1, 6.31, 34.71], [4.19, 0.11, 36.34], [2.1, 6.37, 36.82], [2.1, 1.19, 54.74], [0.0, 3.48, 54.69], [-0.0, 7.77, 54.47], [2.1, 5.79, 54.41], [-0.0, 7.62, 51.66], [2.1, 1.5, 51.52], [2.1, 5.65, 51.53], [0.0, 3.74, 51.33], [2.1, 5.64, 48.6], [0.0, 7.86, 48.41], [0.0, 3.66, 48.41], [2.1, 1.7, 48.21], [-0.0, 3.72, 45.56], [2.1, 5.95, 45.36], [2.1, 1.75, 45.36], [0.0, 8.17, 45.16], [2.1, 1.76, 42.52], [0.0, 4.07, 42.37], [0.0, 8.22, 42.32], [2.1, 6.36, 42.1], [4.19, 8.23, 39.41], [2.1, 2.14, 39.33], [2.1, 6.27, 39.18], [0.0, 4.41, 39.27]], "largest_force_eV_per_A": 0.073}, "notes_on_the_results": {"warnings": ["In the slab of KNdS₂, the elements' potentials have shifted from the bulk's by amounts that differ by 0.43 eV, and their mean places its edges."]}, "run_times": ["structure search with the learned potential PET-MAD and D3 (90 atoms): 155 s on 16 vCPUs (AMD EPYC).", "r²SCAN+rVV10 potentials and edges of a bulk crystal in our DFT code, 2 runs (4 to 11 atoms): 8 to 12 s each on 16 vCPUs (AMD EPYC, Intel Xeon).", "HSE06 band edges of a bulk crystal in our DFT code (11 atoms): 8 s on 16 vCPUs (AMD EPYC).", "HSE06 band edges of a bulk crystal in our DFT code (4 atoms): 13 s on 16 vCPUs (AMD EPYC).", "r²SCAN+rVV10 relaxation of a slab in our DFT code, 3 runs (24 to 90 atoms): 46 to 516 s each on 16 vCPUs (Intel Xeon).", "r²SCAN+rVV10 single point of a slab in our DFT code, 3 runs (24 to 90 atoms): 42 to 296 s each on 16 vCPUs (AMD EPYC, Intel Xeon)."]}